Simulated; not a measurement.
{"formula": "InCr5Se8", "space_group": "Cm", "property": "orbital make-up of the electronic states", "method": {"name": "r²SCAN, with Löwdin's projections of the states", "program": "our DFT code", "known_error": "In our tests on 61 crystals, our DFT code and VASP agreed within 0.05 eV on a centre and 1 point on a share nine times in ten, but another choice of orbitals often changes a share by 10 to 60% of itself, and typically moves a centre by 0.1 eV, or by 0.3 for an early metal's d and 0.7 for a metal's p."}, "notes": ["Our DFT code projects the states on free atoms' orbitals, made orthogonal by Löwdin's method, and our own script averages over energy, so counts and shares are approximate.", "A shell's centre is the mean energy of the middle 80% of its filled states, over all its element's atoms, and its marks are the means around their 10% and 90% points. Its count includes its share of the bonds, so a formally empty shell has one too.", "Energies are from the valence-band top, and states are counted down to −17 eV. A shell may have gaps between its marks, so its centre is a mean and needn't be a level. Weight in a distant band can pull a mark far out, and the centre too.", "The shares of the highest filled and the lowest empty state are means over any states that are degenerate with them. Those within 0.3 eV can differ, since a flatter band nearby can outweigh that state.", "The rest of the states lies in shells that aren't named, such as most elements' outer s, or in no orbital, as between the atoms. Most metals' empty p shells aren't projected on, so their neighbours' counts and shares take in part of that weight.", "These states are calculated without spin–orbit coupling, which would split In 5p and Se 4p.", "The remaining notes are on the crystal's structure and ground state.", "r²SCAN can choose the wrong magnetic order, or give one to a crystal that really has none."], "caution": "The crystal's structure or ground state is in some doubt; see the notes after the results.", "values": {"filled_shells": {"In 5s": {"electrons_per_atom": 1.8, "centre_eV": -3.61, "lower_mark_eV": -5.8, "upper_mark_eV": -1.3}, "In 5p": {"electrons_per_atom": 0.9, "centre_eV": null, "lower_mark_eV": null, "upper_mark_eV": -1.3}, "Cr 3d": {"electrons_per_atom": 4.7, "centre_eV": -2.34, "lower_mark_eV": -4.9, "upper_mark_eV": -1.1}, "Se 4p": {"electrons_per_atom": 4.6, "centre_eV": -3.06, "lower_mark_eV": -5.1, "upper_mark_eV": -1.0}}, "shares_within_0.3_eV_of_the_valence_band_top_percent": {"Se 4p": 74, "Cr 3d": 20, "In 5s": 1, "In 5p": 1, "the rest": 3}, "shares_within_0.3_eV_of_the_conduction_band_bottom_percent": {"Cr 3d": 57, "Se 4p": 27, "In 5p": 7, "the rest": 8}, "shares_of_the_highest_filled_state_percent": {"Se 4p": 67, "Cr 3d": 29, "In 5s": 1, "the rest": 3}, "shares_of_the_lowest_empty_state_percent": {"Cr 3d": 58, "Se 4p": 18, "In 5p": 14, "the rest": 10}, "other_spins_edge_below_the_valence_band_top_eV": 0.28, "other_spins_edge_above_the_conduction_band_bottom_eV": 0.69, "top_and_bottom_have_opposite_spins": false}, "structure": {"cell": {"a": 19.065, "b": 3.656, "c": 9.079, "beta": 105.31}, "sites": [["In", "2a", 0, 0, 0], ["Cr", "2a", 0.1276, 0, 0.4666], ["Cr", "2a", 0.1737, 0, 0.8247], ["Cr", "2a", 0.4682, 0, 0.4909], ["Cr", "2a", 0.7649, 0, 0.1588], ["Cr", "2a", 0.8127, 0, 0.5198], ["Se", "2a", 0.045, 0, 0.6417], ["Se", "2a", 0.2318, 0, 0.3382], ["Se", "2a", 0.2973, 0, 0.0021], ["Se", "2a", 0.3867, 0, 0.6706], ["Se", "2a", 0.5531, 0, 0.314], ["Se", "2a", 0.6394, 0, 0.9819], ["Se", "2a", 0.7078, 0, 0.6492], ["Se", "2a", 0.8924, 0, 0.3397]], "relaxed_in": "r²SCAN", "starting_structure": "a guess, made by putting other elements into another crystal's structure, and relaxing or resizing it with learned potentials"}, "ground_state": {"method": "r²SCAN", "program": "our DFT code", "energy_above_hull_meV_per_atom": 15, "magnetic_order": "ferromagnetic"}, "notes_on_the_results": {"notes": ["Part of In 5p lies far down, among the s bands, which pull its lower mark down to −13.2 eV, and can pull its centre too, which comes out at −4.65 eV, so neither is given as a value.", "The remaining notes are on the crystal's structure and ground state.", "The gap depends on the magnetic order: on the k-points of the final runs in r²SCAN, an order with opposed spins at +3.2 meV per Cr has a gap about 0.4 eV wider than the given order's.", "Without a U, the gap in r²SCAN of a compound with moments on an open d shell can be several times too narrow."]}, "run_times": {"this_property": ["Our DFT code, r²SCAN single point with density of states (14 atoms, 256 k-points, 1,792-point k-mesh for the density of states, spin-polarised): 10 min on 16 vCPUs (AMD EPYC)."]}}